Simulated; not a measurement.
{"material": "Pnnm CaCl₂(100) on I4/mcm BaTe₂(112)", "family": "junctions of semiconductors and insulators", "design": {"substrate": "BaTe2", "film": "CaCl2", "fit": 1}, "method": "One abrupt interface between two stoichiometric slabs in vacuum, at 0 K, with the film strained to the substrate. Indices are on the axes of each space group's standard setting. Each crystal was relaxed beforehand in r²SCAN+rVV10 in VASP. The learned potential PET-MAD ranked its faces and endings, and with D3 chose the arrangement, and but for magnetic metals and some other magnets set the film's thinning and inner displacements and each slab's far face, which DFT holds as they are. r²SCAN+rVV10 in our DFT code (PAW, 480 eV, dipole correction) relaxed up to 6 Å on each side of the interface, and the same atoms of each slab alone, for up to three pairs of endings. The values are those of the pair with the highest work of separation less the cost of its two cuts, which is the potential's less what the bare slabs gain in DFT. Band edges are those of the unstrained bulk crystals in HSE06, plus any spin–orbit shift from r²SCAN in VASP, lined up by the atoms' potentials in each slab's middle, and followed to the interface along any field there.", "check_against_measurements": {"summary": "The valence offsets were compared with published measurements on 103 pairs, whatever face was measured, and the conduction offsets on 40, many of them derived from measured gaps. They were 0.91 and 0.93 eV off (root mean square). Half of the valence offsets were within 0.38 eV, but 19 missed by over 1 eV, and the worst by 3.9 eV. Sorted afterwards, those with a face that is said to be made neutral by a partly filled plane, or with a warning of a field, did no better than predicting no change, and those with a gap of over 6 eV were about 1.2 eV off. The work and the dipole are unchecked. About a fifth of the library was added after this comparison: most of its magnets, ordered alloys and semimetals, every crystal of over 24 atoms, and those with Pr, Nd or a noble gas.", "properties": {"valence offset": {"bar": "missed, with a mean error in a change of 0.92 eV, against a bar of 0.35 and 1.76 for predicting no change", "least_change_taken_as_resolved": "0.95 eV"}, "conduction offset": {"bar": "missed, with a mean error in a change of 0.70 eV, against a bar of 0.35 and 1.42 for predicting no change", "least_change_taken_as_resolved": "0.95 eV"}}}, "known_limit": "An outer plane is only partly filled on CaCl₂(100) (which keeps Cl of a plane of Cl₂). Such a face's bare levels may be far from a real surface's, and so may the line-up where the crystals hardly bond. The comparison with measurements didn't count these among its partly filled polar planes.", "warnings": ["Nothing tests whether the two crystals would react, or whether this interface could be grown. Other faces, endings or oxygen contents can give very different values."], "substrate": {"formula": "BaTe2", "space_group": "I4/mcm", "lattice_lengths_A": [7.206, 7.206, 8.941], "face": "(112)", "cells_in_the_ending": 1, "outer_planes_before_relaxing": "Te, Ba₂Te₂ at 0.9 Å, Te at 1.8 Å", "hse06_gap_eV": 1.08, "r2scan_rvv10_gap_without_spin_orbit_coupling_eV": 0.75, "spin_orbit_coupling_included": true, "bare_ionisation_energy_eV": 4.09, "bare_electron_affinity_eV": 3.01}, "film": {"formula": "CaCl2", "space_group": "Pnnm", "lattice_lengths_A": [6.204, 6.471, 4.142], "face": "(100)", "cells_in_the_ending": 1, "outer_planes_before_relaxing": "Cl, Ca at 1.4 Å, Cl₂ at 3.0 Å", "note": "The lattice lengths are the unstrained crystal's, and the bare levels the strained film's.", "hse06_gap_eV": 7.04, "r2scan_rvv10_gap_without_spin_orbit_coupling_eV": 6.0, "spin_orbit_coupling_included": false, "bare_ionisation_energy_eV": 9.51, "bare_electron_affinity_eV": 2.47}, "fit": "5 cells of CaCl₂(100) on 2 of BaTe₂(112), with [010] along [11-1], in 138.2 Å² and 174 atoms; the film is strained by +4.8% and −1.6% in the plane and −3.1% along its normal", "values": {"valence_offset_eV": -3.62, "conduction_offset_eV": 2.35, "work_of_separation_J_per_m2": 0.6, "shortest_distance_across_A": 2.95, "interface_dipole_eV": 1.81, "alignment": "straddling (type I), with the lower conduction edge in BaTe₂ and the higher valence edge in BaTe₂"}, "standard_errors": {}, "definitions": {"valence_offset_eV": "The film's valence edge less the substrate's.", "conduction_offset_eV": "The film's conduction edge less the substrate's.", "work_of_separation_J_per_m2": "The energy to part the interface into two relaxed slabs, with the film still strained.", "shortest_distance_across_A": "The shortest distance between an atom of the substrate and one of the film.", "interface_dipole_eV": "How far joining raises the film's levels against the substrate's, from where a common vacuum level puts them."}, "search": ["the learned potential PET-MAD, with D3's dispersion, relaxed 32 placings, and has a work of separation of 0.59 J/m² for this one", "BaTe₂ ends, before relaxing and in one cell of its face, in Te, Ba₂Te₂ at 0.9 Å, Te at 1.8 Å", "CaCl₂ ends, before relaxing and in one cell of its face, in Cl, Ca at 1.4 Å, Cl₂ at 3.0 Å"], "other_endings": [], "bonding": "shortest distance across 2.95 Å (Cl–Ba, the film's atom first); contacts within 1.17 times their covalent radii and 0.7 Å of both atoms' shortest: Cl–Ba 4.3 per nm² at 2.95–3.37 Å, Ca–Te 5.1 per nm² at 3.21–3.61 Å", "structure": {"cell_A": [[6.779, 0.0, 0.0], [0.0, 20.382, 0.0], [0.0, 0.0, 56.0]], "symbols": "Te Ba Ba Te Te Te Te Ba Ba Te Te Te Te Ba Ba Te Te Te Te Ba Ba Te Te Te Te Ba Ba Te Te Te Te Ba Ba Te Te Te Te Ba Ba Te Te Te Te Ba Ba Te Te Te Te Ba Ba Te Te Te Te Ba Ba Te Te Te Te Ba Ba Te Te Te Te Ba Ba Te Te Te Te Ba Ba Te Te Te Te Ba Ba Te Te Te Cl Ca Cl Cl Ca Cl Cl Ca Cl Cl Ca Cl Cl Ca Cl Cl Ca Cl Cl Ca Cl Cl Ca Cl Cl Ca Cl Cl Ca Cl Cl Ca Cl Cl Ca Cl Cl Ca Cl Cl Ca Cl Cl Ca Cl Cl Ca Cl Cl Ca Cl Cl Ca Cl Cl Ca Cl Cl Ca Cl Cl Ca Cl Cl Ca Cl Cl Ca Cl Cl Ca Cl Cl Ca Cl Cl Ca Cl Cl Ca Cl Cl Ca Cl Cl Ca Cl Cl Ca Cl", "substrate_atoms": 84, "positions_from_the_learned_potential_A": [[5.68, 7.64, 7.42], [1.09, 20.33, 8.49], [1.09, 5.15, 8.49], [4.52, 1.15, 8.34], [4.52, 3.95, 8.34], [3.59, 7.65, 9.24], [1.75, 2.55, 10.79], [4.12, 5.08, 11.73], [4.13, 0.02, 11.74], [0.75, 6.25, 11.76], [0.75, 9.03, 11.76], [6.46, 2.55, 12.67], [4.73, 7.64, 14.19], [0.29, 0.0, 15.11], [0.29, 5.1, 15.11], [3.68, 1.15, 15.11], [3.68, 3.94, 15.11], [2.63, 7.64, 16.03], [0.9, 2.55, 17.55], [3.24, 5.1, 18.47], [3.24, 0.0, 18.47], [6.63, 6.25, 18.47], [6.63, 9.04, 18.47], [5.58, 2.55, 19.39], [3.85, 7.64, 20.91], [6.19, 0.0, 21.83], [6.19, 5.1, 21.83], [2.8, 1.15, 21.83], [2.8, 3.94, 21.83], [1.75, 7.64, 22.75], [0.02, 2.55, 24.27], [2.41, 5.07, 25.23], [2.35, 0.04, 25.18], [5.8, 6.25, 25.16], [5.8, 9.03, 25.16], [4.73, 2.52, 26.15], [3.09, 7.64, 27.59], [5.32, 20.19, 28.54], [5.51, 5.04, 28.47], [1.84, 0.91, 28.63], [2.01, 3.7, 28.7], [0.98, 7.64, 29.4], [5.68, 17.84, 7.42], [1.09, 10.14, 8.49], [1.09, 15.34, 8.49], [4.52, 11.34, 8.34], [4.52, 14.14, 8.34], [3.59, 17.84, 9.24], [1.75, 12.74, 10.79], [4.12, 15.27, 11.73], [4.13, 10.21, 11.74], [0.75, 16.44, 11.76], [0.75, 19.22, 11.76], [6.46, 12.74, 12.67], [4.73, 17.83, 14.19], [0.29, 10.19, 15.11], [0.29, 15.29, 15.11], [3.68, 11.34, 15.11], [3.68, 14.14, 15.11], [2.63, 17.83, 16.03], [0.9, 12.74, 17.55], [3.24, 15.29, 18.47], [3.24, 10.19, 18.47], [6.63, 16.44, 18.47], [6.63, 19.23, 18.47], [5.58, 12.74, 19.39], [3.85, 17.83, 20.91], [6.19, 10.19, 21.83], [6.19, 15.29, 21.83], [2.8, 11.34, 21.83], [2.8, 14.14, 21.83], [1.75, 17.83, 22.75], [0.02, 12.74, 24.27], [2.35, 15.25, 25.17], [2.4, 10.21, 25.24], [5.75, 16.44, 25.14], [5.75, 19.22, 25.14], [4.73, 12.77, 26.15], [2.94, 17.82, 27.4], [5.49, 10.24, 28.48], [5.33, 15.45, 28.54], [2.0, 11.55, 28.71], [1.85, 14.34, 28.62], [1.08, 17.82, 29.45], [0.03, 19.84, 48.58], [6.23, 1.5, 47.02], [4.93, 19.84, 45.64], [1.67, 1.5, 45.44], [2.77, 19.85, 43.99], [3.89, 1.5, 42.57], [0.5, 19.84, 42.4], [6.15, 1.5, 40.98], [5.02, 19.86, 39.56], [1.63, 1.51, 39.39], [2.76, 19.85, 37.98], [3.89, 1.5, 36.56], [0.5, 19.84, 36.39], [6.13, 1.48, 34.94], [4.8, 19.82, 33.7], [1.39, 1.46, 32.93], [2.8, 19.82, 31.73], [4.62, 1.51, 30.98], [0.03, 3.53, 48.58], [6.23, 5.57, 47.02], [4.93, 3.53, 45.64], [1.67, 5.58, 45.44], [2.77, 3.54, 43.99], [3.89, 5.58, 42.57], [0.5, 3.54, 42.4], [6.15, 5.58, 40.98], [5.02, 3.55, 39.56], [1.63, 5.59, 39.39], [2.76, 3.55, 37.98], [3.89, 5.58, 36.56], [0.5, 3.54, 36.39], [6.13, 5.56, 34.99], [4.78, 3.52, 33.81], [1.31, 5.45, 33.01], [2.89, 3.49, 31.82], [4.37, 5.67, 31.13], [0.03, 7.61, 48.58], [6.23, 9.65, 47.02], [4.93, 7.61, 45.64], [1.67, 9.65, 45.44], [2.77, 7.62, 43.99], [3.89, 9.65, 42.57], [0.5, 7.61, 42.4], [6.15, 9.66, 40.98], [5.02, 7.63, 39.56], [1.63, 9.66, 39.39], [2.76, 7.62, 37.98], [3.89, 9.65, 36.56], [0.5, 7.61, 36.39], [6.13, 9.67, 34.99], [4.78, 7.62, 33.88], [1.31, 9.78, 33.02], [2.72, 7.62, 32.06], [4.37, 9.56, 31.13], [0.03, 11.69, 48.58], [6.23, 13.73, 47.02], [4.93, 11.69, 45.64], [1.67, 13.73, 45.44], [2.77, 11.69, 43.99], [3.89, 13.73, 42.57], [0.5, 11.69, 42.4], [6.15, 13.73, 40.98], [5.02, 11.7, 39.56], [1.63, 13.74, 39.39], [2.76, 11.7, 37.98], [3.89, 13.73, 36.56], [0.5, 11.69, 36.39], [6.14, 13.75, 34.94], [4.78, 11.71, 33.8], [1.39, 13.77, 32.93], [2.89, 11.74, 31.82], [4.62, 13.72, 30.96], [0.03, 15.76, 48.58], [6.23, 17.8, 47.02], [4.93, 15.76, 45.64], [1.67, 17.81, 45.44], [2.77, 15.77, 43.99], [3.89, 17.81, 42.57], [0.5, 15.77, 42.4], [6.15, 17.81, 40.98], [5.02, 15.78, 39.56], [1.63, 17.82, 39.39], [2.76, 15.78, 37.98], [3.89, 17.81, 36.56], [0.5, 15.77, 36.39], [6.13, 17.81, 34.95], [4.81, 15.79, 33.7], [1.55, 17.8, 33.18], [2.79, 15.79, 31.72], [4.55, 17.81, 30.8]], "relaxed_positions_A": [[5.68, 7.64, 7.42], [1.09, 20.33, 8.49], [1.09, 5.15, 8.49], [4.52, 1.15, 8.34], [4.52, 3.95, 8.34], [3.59, 7.65, 9.24], [1.75, 2.55, 10.79], [4.12, 5.08, 11.73], [4.13, 0.02, 11.74], [0.75, 6.25, 11.76], [0.75, 9.03, 11.76], [6.46, 2.55, 12.67], [4.73, 7.64, 14.19], [0.29, 0.0, 15.11], [0.29, 5.1, 15.11], [3.68, 1.15, 15.11], [3.68, 3.94, 15.11], [2.63, 7.64, 16.03], [0.9, 2.55, 17.55], [3.24, 5.1, 18.47], [3.24, 0.0, 18.47], [6.63, 6.25, 18.47], [6.63, 9.04, 18.47], [5.58, 2.55, 19.39], [3.85, 7.64, 20.91], [6.19, 0.0, 21.83], [6.19, 5.1, 21.83], [2.8, 1.15, 21.83], [2.8, 3.94, 21.83], [1.75, 7.64, 22.75], [0.02, 2.55, 24.27], [2.4, 5.07, 25.23], [2.34, 0.03, 25.17], [5.8, 6.25, 25.16], [5.8, 9.04, 25.16], [4.72, 2.51, 26.15], [3.08, 7.64, 27.59], [5.31, 20.19, 28.54], [5.5, 5.02, 28.47], [1.81, 0.93, 28.61], [2.0, 3.72, 28.7], [0.95, 7.64, 29.38], [5.68, 17.84, 7.42], [1.09, 10.14, 8.49], [1.09, 15.34, 8.49], [4.52, 11.34, 8.34], [4.52, 14.14, 8.34], [3.59, 17.84, 9.24], [1.75, 12.74, 10.79], [4.12, 15.27, 11.73], [4.13, 10.21, 11.74], [0.75, 16.44, 11.76], [0.75, 19.22, 11.76], [6.46, 12.74, 12.67], [4.73, 17.83, 14.19], [0.29, 10.19, 15.11], [0.29, 15.29, 15.11], [3.68, 11.34, 15.11], [3.68, 14.14, 15.11], [2.63, 17.83, 16.03], [0.9, 12.74, 17.55], [3.24, 15.29, 18.47], [3.24, 10.19, 18.47], [6.63, 16.44, 18.47], [6.63, 19.23, 18.47], [5.58, 12.74, 19.39], [3.85, 17.83, 20.91], [6.19, 10.19, 21.83], [6.19, 15.29, 21.83], [2.8, 11.34, 21.83], [2.8, 14.14, 21.83], [1.75, 17.83, 22.75], [0.02, 12.74, 24.27], [2.34, 15.25, 25.17], [2.4, 10.21, 25.23], [5.74, 16.44, 25.14], [5.74, 19.23, 25.14], [4.72, 12.77, 26.15], [2.94, 17.83, 27.38], [5.49, 10.26, 28.48], [5.31, 15.46, 28.54], [1.99, 11.54, 28.7], [1.82, 14.33, 28.61], [1.07, 17.83, 29.43], [0.04, 19.84, 48.57], [6.23, 1.5, 47.01], [4.94, 19.84, 45.63], [1.67, 1.5, 45.43], [2.77, 19.85, 43.98], [3.89, 1.5, 42.56], [0.5, 19.85, 42.39], [6.15, 1.51, 40.97], [5.02, 19.86, 39.55], [1.63, 1.51, 39.39], [2.76, 19.85, 37.97], [3.89, 1.5, 36.55], [0.5, 19.85, 36.38], [6.14, 1.48, 34.94], [4.83, 19.82, 33.69], [1.38, 1.46, 32.94], [2.8, 19.82, 31.75], [4.59, 1.52, 30.96], [0.04, 3.54, 48.57], [6.23, 5.58, 47.01], [4.94, 3.54, 45.63], [1.67, 5.58, 45.43], [2.77, 3.54, 43.98], [3.89, 5.58, 42.56], [0.5, 3.54, 42.39], [6.15, 5.58, 40.97], [5.02, 3.55, 39.55], [1.63, 5.59, 39.39], [2.76, 3.55, 37.97], [3.89, 5.58, 36.55], [0.5, 3.54, 36.38], [6.13, 5.56, 34.99], [4.81, 3.52, 33.79], [1.32, 5.46, 33.03], [2.88, 3.5, 31.84], [4.35, 5.67, 31.11], [0.04, 7.61, 48.57], [6.23, 9.65, 47.01], [4.94, 7.61, 45.63], [1.67, 9.66, 45.43], [2.77, 7.62, 43.98], [3.89, 9.66, 42.56], [0.5, 7.62, 42.39], [6.15, 9.66, 40.97], [5.02, 7.63, 39.55], [1.63, 9.67, 39.39], [2.76, 7.62, 37.97], [3.89, 9.66, 36.55], [0.5, 7.62, 36.38], [6.13, 9.67, 34.99], [4.81, 7.62, 33.85], [1.33, 9.77, 33.04], [2.72, 7.62, 32.06], [4.35, 9.56, 31.11], [0.04, 11.69, 48.57], [6.23, 13.73, 47.01], [4.94, 11.69, 45.63], [1.67, 13.73, 45.43], [2.77, 11.69, 43.98], [3.89, 13.73, 42.56], [0.5, 11.69, 42.39], [6.15, 13.73, 40.97], [5.02, 11.7, 39.55], [1.63, 13.74, 39.39], [2.76, 11.7, 37.97], [3.89, 13.73, 36.55], [0.5, 11.69, 36.38], [6.14, 13.75, 34.94], [4.81, 11.71, 33.79], [1.38, 13.77, 32.93], [2.88, 11.73, 31.85], [4.6, 13.71, 30.95], [0.04, 15.77, 48.57], [6.23, 17.8, 47.01], [4.94, 15.76, 45.63], [1.67, 17.81, 45.43], [2.77, 15.77, 43.98], [3.89, 17.81, 42.56], [0.5, 15.77, 42.39], [6.15, 17.81, 40.97], [5.02, 15.78, 39.55], [1.63, 17.82, 39.39], [2.76, 15.78, 37.97], [3.89, 17.81, 36.55], [0.5, 15.77, 36.38], [6.14, 17.81, 34.95], [4.83, 15.79, 33.68], [1.55, 17.8, 33.18], [2.8, 15.79, 31.75], [4.52, 17.81, 30.79]], "largest_force_eV_per_A": 0.03}, "run_times": ["structure search with the learned potential PET-MAD and D3 (174 atoms): 209 s on 16 vCPUs (AMD EPYC).", "r²SCAN+rVV10 potentials and edges of a bulk crystal in our DFT code, 2 runs (6 atoms): 4 to 13 s each on 16 vCPUs (AMD EPYC, Intel Xeon).", "HSE06 band edges of a bulk crystal in our DFT code, 2 runs (6 atoms): 8 to 25 s each on 16 vCPUs (AMD EPYC).", "r²SCAN+rVV10 relaxation of a slab in our DFT code, 3 runs (84 to 174 atoms): 70 to 1,349 s each on 16 vCPUs (AMD EPYC, Intel Xeon).", "r²SCAN+rVV10 single point of a slab in our DFT code, 3 runs (84 to 174 atoms): 74 to 500 s each on 16 vCPUs (AMD EPYC)."]}